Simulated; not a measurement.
{"formula": "Ba2Bi2O7", "space_group": "Imma", "property": "surface energy and band edges", "of": {"face": "(1 1 0)", "terminations": ["half a plane of O, with O at 0.47 Å and O at 0.95 Å beneath it as cut", "half a plane of O, with 2 O at 0.57 Å beneath it as cut"]}, "method": {"name": "r²SCAN on a slab", "program": "dft"}, "notes": ["The cut leaves half of one plane on each side, and a face that ends in a whole plane can have very different values.", "The cut breaks 10.8 Ba–O (2.67 to 3.02 Å) and 5.4 Bi–O (2.11 to 2.17 Å) bonds per nm², for the two new faces together.", "The slab's two sides differ, so its energy and stress are their means, and any pair of numbers is in the order of the terminations.", "The slab is bare and stoichiometric. A learned potential (PET-OMat) chose its cut.", "The values leave out spin–orbit coupling."], "caution": "Some of these results are doubtful; see the notes after them.", "values": {"mean_surface_energy_J_per_m2": null, "ionisation_energy_eV": null, "electron_affinity_eV": null}, "structure": {"cell": {"a": 8.011, "b": 11.038, "c": 8.175}, "sites": [["Ba", "4a", 0, 0, 0], ["Ba", "4c", 0.25, 0.25, 0.25], ["Bi", "4b", 0, 0, 0.5], ["Bi", "4d", 0.25, 0.25, 0.75], ["O", "4e", 0, 0.25, 0.8512], ["O", "8h", 0, 0.0915, 0.2851], ["O", "16j", 0.204, 0.1192, 0.5673]], "relaxed_in": "r²SCAN", "starting_structure": "a guess, made by putting other elements into another crystal's structure, and relaxing or resizing it with learned potentials", "slab": {"atoms": 132, "thickness_A": 19.5, "surface_cell": {"a": 7.95, "b": 14.03, "gamma": 88.1}}}, "ground_state": {"method": "r²SCAN", "program": "dft", "energy_above_hull_meV_per_atom": 0, "magnetic_order": "none"}, "notes_on_the_results": {"notes": ["As cut, the slab seems to have an electric field inside, from a polar cut or from charge that passes between its sides, and it wasn't relaxed. Another termination of this face needn't have one. Such a field tilts a slab's levels, and makes its energy depend on its thickness. So its figures are unreliable, and none is given as a value.", "The remaining notes are on the crystal's structure and ground state.", "At its size, the gap in r²SCAN is typically 20 to 40% too narrow, by our tests, and can be under half the real one."], "on_the_method": {"known_error": "None applies, since it gives no value."}}, "run_times": {"this_property": ["The learned potential PET-OMat, first guess at the structure, which DFT may not use (22 atoms): 13 s on 4 vCPUs (Intel Xeon).", "The learned potential PET-OMat, screening and relaxations of candidate slabs, 5 runs (at most 128 atoms): from 92 s (1 face) to 9.1 min (12 faces) on 16 vCPUs, summing to 18 min.", "r²SCAN single point, 25 runs: from 32 s (44 atoms, 48 k-points) to 12 min (132 atoms, 28 k-points, cell with vacuum) on 16 vCPUs (AMD EPYC), summing to 84 min.", "r²SCAN single point, 5 runs (22 atoms): from 31 s (96 k-points) to 46 s (108 k-points) on 4 vCPUs (AMD EPYC), summing to 3.1 min.", "r²SCAN relaxation in a fixed cell, 3 runs (cell with vacuum): from 66 s (66 atoms, 6 k-points, 7 steps) to 8.5 min (110 atoms, 20 k-points, 9 steps) on 16 vCPUs, summing to 13 min.", "r²SCAN single point with band energies (110 atoms, 35 k-points, bands at 14 k-points, cell with vacuum): 6.8 min on 16 vCPUs (AMD EPYC).", "r²SCAN single point with band energies, 2 runs (22 atoms, bands at 1 k-point): 16 s (48 k-points) and 22 s (4×4×4 k-mesh) on 4 vCPUs (AMD EPYC).", "HSE06 single point with band energies (22 atoms, 48 k-points, bands at 3 k-points): 60 s on 16 vCPUs (AMD EPYC).", "Together these used 33 vCPU-hours.", "These runs were for 8 cuts of its faces together."]}}